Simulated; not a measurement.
{"material": "Fm-3m Li₂O(111) on Pbcm PbO(100)", "family": "junctions of semiconductors and insulators", "design": {"substrate": "PbO", "film": "Li2O", "fit": 1}, "method": "One abrupt interface between two stoichiometric slabs in vacuum, at 0 K, with the film strained to the substrate. Indices are on the axes of each space group's standard setting. Each crystal was relaxed beforehand in r²SCAN+rVV10 in VASP. The learned potential PET-MAD ranked its faces and endings, and with D3 chose the arrangement, and but for magnetic metals and some other magnets set the film's thinning and inner displacements and each slab's far face, which DFT holds as they are. r²SCAN+rVV10 in our DFT code (PAW, 480 eV, dipole correction) relaxed up to 6 Å on each side of the interface, and the same atoms of each slab alone, for up to three pairs of endings. The values are those of the pair with the highest work of separation less the cost of its two cuts, which is the potential's less what the bare slabs gain in DFT. Band edges are those of the unstrained bulk crystals in HSE06, plus any spin–orbit shift from r²SCAN in VASP, lined up by the atoms' potentials in each slab's middle, and followed to the interface along any field there.", "check_against_measurements": {"summary": "The valence offsets were compared with published measurements on 103 pairs, whatever face was measured, and the conduction offsets on 40, many of them derived from measured gaps. They were 0.91 and 0.93 eV off (root mean square). Half of the valence offsets were within 0.38 eV, but 19 missed by over 1 eV, and the worst by 3.9 eV. Sorted afterwards, those with a face that is said to be made neutral by a partly filled plane, or with a warning of a field, did no better than predicting no change, and those with a gap of over 6 eV were about 1.2 eV off. The work and the dipole are unchecked. About a fifth of the library was added after this comparison: most of its magnets, ordered alloys and semimetals, every crystal of over 24 atoms, and those with Pr, Nd or a noble gas.", "properties": {"valence offset": {"bar": "missed, with a mean error in a change of 0.92 eV, against a bar of 0.35 and 1.76 for predicting no change", "least_change_taken_as_resolved": "0.95 eV"}, "conduction offset": {"bar": "missed, with a mean error in a change of 0.70 eV, against a bar of 0.35 and 1.42 for predicting no change", "least_change_taken_as_resolved": "0.95 eV"}}}, "known_limit": "Our DFT code often warns that a k-mesh, which is shifted off Γ, lacks the crystal's symmetry. For 107 bulk crystals with that warning, the HSE06 gaps were within 0.1 eV of VASP's. Its effect on the slabs is untested.", "warnings": ["Nothing tests how far the two crystals would react in time, or whether this interface could be grown. Other faces, endings or oxygen contents can give very different values."], "substrate": {"formula": "PbO", "space_group": "Pbcm", "lattice_lengths_A": [5.915, 5.502, 4.724], "face": "(100)", "cells_in_the_ending": 1, "outer_planes_before_relaxing": "Pb₂, O₂ at 0.6 Å, O₂ at 2.2 Å, Pb₂ at 2.7 Å", "on_the_relaxed_bare_face": "each element's outermost atom lies at a depth of 0.0 Å for Pb and 0.6 Å for O", "hse06_gap_eV": 2.9, "r2scan_rvv10_gap_without_spin_orbit_coupling_eV": 2.45, "spin_orbit_coupling_included": true, "bare_ionisation_energy_eV": 5.45, "bare_electron_affinity_eV": 2.55}, "film": {"formula": "Li2O", "space_group": "Fm-3m", "lattice_lengths_A": [4.565, 4.565, 4.565], "face": "(111)", "cells_in_the_ending": 1, "outer_planes_before_relaxing": "Li, O at 0.7 Å, Li at 1.3 Å, Li at 2.6 Å", "on_the_relaxed_bare_face": "each element's outermost atom lies at a depth of 0.0 Å for Li and 0.6 Å for O", "note": "The lattice lengths are the unstrained crystal's, and the bare levels the strained film's.", "hse06_gap_eV": 6.67, "r2scan_rvv10_gap_without_spin_orbit_coupling_eV": 5.72, "spin_orbit_coupling_included": false, "bare_ionisation_energy_eV": 4.78, "bare_electron_affinity_eV": -1.89}, "fit": "6 cells of Li₂O(111) on 2 of PbO(100), with [1-21] along [010], in 52.0 Å² and 190 atoms; the film is strained by −1.6% and −2.4% in the plane and +1.1% along its normal", "values": {"valence_offset_eV": 0.38, "conduction_offset_eV": 4.15, "work_of_separation_J_per_m2": 0.29, "shortest_distance_across_A": 2.91, "interface_dipole_eV": -0.28, "alignment": "staggered (type II), with the lower conduction edge in PbO and the higher valence edge in Li₂O"}, "standard_errors": {}, "definitions": {"valence_offset_eV": "The film's valence edge less the substrate's.", "conduction_offset_eV": "The film's conduction edge less the substrate's.", "work_of_separation_J_per_m2": "The energy to part the interface into two relaxed slabs, with the film still strained.", "shortest_distance_across_A": "The shortest distance between an atom of the substrate and one of the film.", "interface_dipole_eV": "How far joining raises the film's levels against the substrate's, from where a common vacuum level puts them."}, "search": ["the learned potential PET-MAD, with D3's dispersion, relaxed 32 placings, and has a work of separation of 0.47 J/m² for this one", "PbO ends, before relaxing and in one cell of its face, in Pb₂, O₂ at 0.6 Å, O₂ at 2.2 Å, Pb₂ at 2.7 Å", "Li₂O ends, before relaxing and in one cell of its face, in Li, O at 0.7 Å, Li at 1.3 Å, Li at 2.6 Å"], "other_endings": [], "bonding": "shortest distance across 2.91 Å (Li–Pb, the film's atom first); contacts within 1.17 times their covalent radii and 0.7 Å of both atoms' shortest: Li–Pb 5.8 per nm² at 2.91–2.99 Å", "structure": {"cell_A": [[0.0, 5.502, 0.0], [-9.448, 0.0, 0.0], [0.0, 0.0, 53.76]], "symbols": "Pb Pb O O O O Pb Pb Pb Pb O O O O Pb Pb Pb Pb O O O O Pb Pb Pb Pb O O O O Pb Pb Pb Pb O O O O Pb Pb Pb Pb O O O O Pb Pb Pb Pb O O O O Pb Pb Pb Pb O O O O Pb Pb Li O Li Li O Li Li O Li Li O Li Li O Li Li O Li Li O Li Li O Li Li O Li Li O Li Li O Li Li O Li Li O Li Li O Li Li O Li Li O Li Li O Li Li O Li Li O Li Li O Li Li O Li Li O Li Li O Li Li O Li Li O Li Li O Li Li O Li Li O Li Li O Li Li O Li Li O Li Li O Li Li O Li Li O Li Li O Li Li O Li Li O Li Li O Li Li O Li Li O Li Li O Li Li O Li", "substrate_atoms": 64, "positions_from_the_learned_potential_A": [[-1.17, 2.79, 6.66], [-3.53, 5.42, 6.66], [-1.17, 4.98, 7.22], [-3.53, 3.23, 7.22], [-3.53, 0.49, 8.81], [-1.17, 2.22, 8.82], [-3.53, 2.67, 9.38], [-1.17, 0.04, 9.38], [-1.18, 2.81, 12.59], [-3.54, 5.44, 12.59], [-1.18, 5.0, 13.16], [-3.54, 3.25, 13.16], [-3.54, 0.5, 14.75], [-1.18, 2.25, 14.75], [-3.54, 2.69, 15.32], [-1.18, 0.06, 15.32], [-1.18, 2.81, 18.5], [-3.54, 5.44, 18.5], [-1.18, 5.0, 19.08], [-3.54, 3.25, 19.08], [-3.54, 0.5, 20.67], [-1.18, 2.25, 20.67], [-3.54, 2.69, 21.24], [-1.18, 0.06, 21.24], [-1.18, 2.74, 24.47], [-3.54, 5.37, 24.43], [-1.18, 4.93, 25.01], [-3.54, 3.18, 25.0], [-3.53, 0.44, 26.59], [-1.18, 2.2, 26.65], [-3.56, 2.62, 27.15], [-1.18, 0.0, 27.16], [-5.89, 2.79, 6.66], [-8.25, 5.42, 6.66], [-5.89, 4.98, 7.22], [-8.25, 3.23, 7.22], [-8.26, 0.49, 8.81], [-5.89, 2.22, 8.82], [-8.25, 2.67, 9.38], [-5.89, 0.04, 9.38], [-5.9, 2.81, 12.59], [-8.27, 5.44, 12.59], [-5.9, 5.0, 13.16], [-8.27, 3.25, 13.16], [-8.27, 0.5, 14.75], [-5.9, 2.25, 14.75], [-8.27, 2.69, 15.32], [-5.9, 0.06, 15.32], [-5.9, 2.81, 18.5], [-8.27, 5.44, 18.5], [-5.9, 5.0, 19.08], [-8.27, 3.25, 19.08], [-8.27, 0.5, 20.67], [-5.9, 2.25, 20.67], [-8.27, 2.69, 21.24], [-5.9, 0.06, 21.24], [-5.91, 2.74, 24.42], [-8.27, 5.37, 24.44], [-5.91, 4.93, 24.99], [-8.27, 3.18, 25.0], [-8.27, 0.44, 26.6], [-5.9, 2.16, 26.58], [-8.25, 2.62, 27.15], [-5.9, 5.49, 27.14], [-5.89, 3.15, 47.1], [-4.32, 4.07, 46.46], [-7.47, 2.23, 45.79], [-4.32, 4.06, 44.47], [-7.47, 2.23, 43.8], [-5.89, 3.14, 43.15], [-7.47, 2.23, 41.84], [-5.9, 3.14, 41.17], [-4.32, 4.06, 40.51], [-5.9, 3.14, 39.17], [-4.32, 4.06, 38.51], [-7.47, 2.23, 37.84], [-4.32, 4.06, 36.51], [-7.47, 2.23, 35.84], [-5.9, 3.14, 35.18], [-7.48, 2.22, 33.87], [-5.9, 3.14, 33.22], [-4.32, 4.06, 32.55], [-5.9, 3.14, 31.25], [-5.9, 1.3, 30.58], [-7.46, 2.23, 29.96], [-9.04, 3.15, 47.1], [-7.47, 4.07, 46.46], [-1.17, 2.23, 45.79], [-7.47, 4.06, 44.47], [-1.17, 2.23, 43.8], [-9.04, 3.14, 43.15], [-1.17, 2.23, 41.84], [-9.04, 3.14, 41.17], [-7.47, 4.06, 40.51], [-9.04, 3.14, 39.17], [-7.47, 4.06, 38.51], [-1.17, 2.23, 37.84], [-7.47, 4.06, 36.51], [-1.17, 2.23, 35.84], [-9.04, 3.14, 35.18], [-1.17, 2.22, 33.87], [-9.05, 3.14, 33.21], [-7.47, 4.06, 32.56], [-9.05, 3.14, 31.22], [-9.04, 1.31, 30.54], [-1.17, 2.24, 29.89], [-7.47, 0.4, 47.1], [-5.89, 1.31, 46.46], [-9.04, 4.98, 45.79], [-5.89, 1.31, 44.47], [-9.04, 4.98, 43.8], [-7.47, 0.39, 43.15], [-9.04, 4.98, 41.84], [-7.47, 0.39, 41.17], [-5.9, 1.31, 40.51], [-7.47, 0.39, 39.17], [-5.9, 1.31, 38.51], [-9.04, 4.98, 37.84], [-5.9, 1.31, 36.51], [-9.04, 4.98, 35.84], [-7.47, 0.39, 35.18], [-9.05, 4.98, 33.87], [-7.47, 0.39, 33.21], [-5.9, 1.3, 32.56], [-7.48, 0.38, 31.23], [-7.47, 4.05, 30.59], [-9.03, 4.96, 29.9], [-2.74, 3.15, 47.1], [-1.17, 4.07, 46.46], [-4.32, 2.23, 45.79], [-1.17, 4.06, 44.47], [-4.32, 2.23, 43.8], [-2.75, 3.14, 43.15], [-4.32, 2.23, 41.84], [-2.75, 3.14, 41.17], [-1.17, 4.06, 40.51], [-2.75, 3.14, 39.17], [-1.17, 4.06, 38.51], [-4.32, 2.23, 37.84], [-1.17, 4.06, 36.51], [-4.32, 2.23, 35.84], [-2.75, 3.14, 35.18], [-4.32, 2.22, 33.87], [-2.74, 3.14, 33.21], [-1.17, 4.06, 32.54], [-2.74, 3.14, 31.21], [-2.75, 1.31, 30.54], [-4.34, 2.23, 29.96], [-1.17, 0.4, 47.1], [-9.04, 1.31, 46.46], [-2.74, 4.98, 45.79], [-9.04, 1.31, 44.47], [-2.74, 4.98, 43.8], [-1.17, 0.39, 43.15], [-2.75, 4.98, 41.84], [-1.17, 0.39, 41.17], [-9.04, 1.31, 40.51], [-1.17, 0.39, 39.17], [-9.04, 1.31, 38.51], [-2.75, 4.98, 37.84], [-9.04, 1.31, 36.51], [-2.75, 4.98, 35.84], [-1.17, 0.39, 35.18], [-2.74, 4.98, 33.87], [-1.17, 0.39, 33.2], [-9.05, 1.31, 32.54], [-1.17, 0.39, 31.19], [-1.17, 4.06, 30.56], [-2.77, 4.96, 29.9], [-4.32, 0.4, 47.1], [-2.74, 1.31, 46.46], [-5.89, 4.98, 45.79], [-2.75, 1.31, 44.47], [-5.89, 4.98, 43.8], [-4.32, 0.39, 43.15], [-5.9, 4.98, 41.84], [-4.32, 0.39, 41.17], [-2.75, 1.31, 40.51], [-4.32, 0.39, 39.17], [-2.75, 1.31, 38.51], [-5.9, 4.98, 37.84], [-2.75, 1.31, 36.51], [-5.9, 4.98, 35.84], [-4.32, 0.39, 35.18], [-5.9, 4.97, 33.87], [-4.32, 0.39, 33.21], [-2.74, 1.31, 32.54], [-4.32, 0.38, 31.23], [-4.32, 4.05, 30.59], [-5.9, 4.95, 29.96]], "relaxed_positions_A": [[-1.17, 2.79, 6.66], [-3.53, 5.42, 6.66], [-1.17, 4.98, 7.22], [-3.53, 3.23, 7.22], [-3.53, 0.49, 8.81], [-1.17, 2.22, 8.82], [-3.53, 2.67, 9.38], [-1.17, 0.04, 9.38], [-1.18, 2.81, 12.59], [-3.54, 5.44, 12.59], [-1.18, 5.0, 13.16], [-3.54, 3.25, 13.16], [-3.54, 0.5, 14.75], [-1.18, 2.25, 14.75], [-3.54, 2.69, 15.32], [-1.18, 0.06, 15.32], [-1.18, 2.81, 18.5], [-3.54, 5.44, 18.5], [-1.18, 5.0, 19.08], [-3.54, 3.25, 19.08], [-3.54, 0.5, 20.67], [-1.18, 2.25, 20.67], [-3.54, 2.69, 21.24], [-1.18, 0.06, 21.24], [-1.18, 2.75, 24.42], [-3.54, 5.38, 24.4], [-1.18, 4.94, 24.98], [-3.54, 3.2, 24.97], [-3.54, 0.44, 26.56], [-1.18, 2.2, 26.59], [-3.55, 2.63, 27.12], [-1.18, 0.0, 27.13], [-5.89, 2.79, 6.66], [-8.25, 5.42, 6.66], [-5.89, 4.98, 7.22], [-8.25, 3.23, 7.22], [-8.26, 0.49, 8.81], [-5.89, 2.22, 8.82], [-8.25, 2.67, 9.38], [-5.89, 0.04, 9.38], [-5.9, 2.81, 12.59], [-8.27, 5.44, 12.59], [-5.9, 5.0, 13.16], [-8.27, 3.25, 13.16], [-8.27, 0.5, 14.75], [-5.9, 2.25, 14.75], [-8.27, 2.69, 15.32], [-5.9, 0.06, 15.32], [-5.9, 2.81, 18.5], [-8.27, 5.44, 18.5], [-5.9, 5.0, 19.08], [-8.27, 3.25, 19.08], [-8.27, 0.5, 20.67], [-5.9, 2.25, 20.67], [-8.27, 2.69, 21.24], [-5.9, 0.06, 21.24], [-5.9, 2.75, 24.39], [-8.27, 5.38, 24.4], [-5.9, 4.93, 24.97], [-8.27, 3.2, 24.97], [-8.27, 0.44, 26.56], [-5.9, 2.17, 26.54], [-8.26, 2.63, 27.12], [-5.9, 5.5, 27.11], [-5.89, 3.15, 47.16], [-4.32, 4.07, 46.52], [-7.47, 2.23, 45.85], [-4.32, 4.06, 44.53], [-7.47, 2.23, 43.86], [-5.9, 3.15, 43.21], [-7.47, 2.23, 41.9], [-5.9, 3.14, 41.23], [-4.32, 4.06, 40.57], [-5.9, 3.14, 39.24], [-4.32, 4.06, 38.57], [-7.47, 2.23, 37.9], [-4.32, 4.06, 36.57], [-7.47, 2.23, 35.91], [-5.9, 3.14, 35.24], [-7.47, 2.22, 33.91], [-5.9, 3.14, 33.26], [-4.32, 4.06, 32.59], [-5.9, 3.14, 31.28], [-5.9, 1.3, 30.59], [-7.46, 2.23, 29.97], [-9.04, 3.15, 47.16], [-7.47, 4.07, 46.52], [-1.17, 2.23, 45.85], [-7.47, 4.06, 44.53], [-1.17, 2.23, 43.86], [-9.04, 3.15, 43.21], [-1.17, 2.23, 41.9], [-9.05, 3.14, 41.23], [-7.47, 4.06, 40.57], [-9.05, 3.14, 39.24], [-7.47, 4.06, 38.57], [-1.17, 2.23, 37.9], [-7.47, 4.06, 36.57], [-1.17, 2.23, 35.91], [-9.05, 3.14, 35.24], [-1.17, 2.23, 33.91], [-9.05, 3.14, 33.25], [-7.48, 4.06, 32.59], [-9.06, 3.14, 31.25], [-9.04, 1.3, 30.55], [-1.17, 2.24, 29.89], [-7.47, 0.4, 47.16], [-5.89, 1.32, 46.52], [-9.04, 4.99, 45.85], [-5.9, 1.31, 44.53], [-9.04, 4.98, 43.86], [-7.47, 0.4, 43.21], [-9.05, 4.98, 41.9], [-7.47, 0.39, 41.23], [-5.9, 1.31, 40.57], [-7.47, 0.39, 39.24], [-5.9, 1.31, 38.57], [-9.05, 4.98, 37.9], [-5.9, 1.31, 36.57], [-9.05, 4.98, 35.91], [-7.47, 0.39, 35.24], [-9.05, 4.98, 33.91], [-7.47, 0.39, 33.25], [-5.9, 1.3, 32.59], [-7.48, 0.38, 31.25], [-7.47, 4.05, 30.61], [-9.03, 4.96, 29.91], [-2.74, 3.15, 47.16], [-1.17, 4.07, 46.52], [-4.32, 2.23, 45.85], [-1.17, 4.06, 44.53], [-4.32, 2.23, 43.86], [-2.75, 3.15, 43.21], [-4.32, 2.23, 41.9], [-2.75, 3.14, 41.23], [-1.17, 4.06, 40.57], [-2.75, 3.14, 39.24], [-1.17, 4.06, 38.57], [-4.32, 2.23, 37.9], [-1.17, 4.06, 36.57], [-4.32, 2.23, 35.91], [-2.75, 3.14, 35.24], [-4.32, 2.22, 33.91], [-2.74, 3.14, 33.25], [-1.17, 4.06, 32.57], [-2.74, 3.14, 31.25], [-2.75, 1.3, 30.55], [-4.34, 2.23, 29.97], [-1.17, 0.4, 47.16], [-9.04, 1.32, 46.52], [-2.74, 4.99, 45.85], [-9.05, 1.31, 44.53], [-2.74, 4.98, 43.86], [-1.17, 0.4, 43.21], [-2.75, 4.98, 41.9], [-1.17, 0.39, 41.23], [-9.05, 1.31, 40.57], [-1.17, 0.39, 39.24], [-9.05, 1.31, 38.57], [-2.75, 4.98, 37.9], [-9.05, 1.31, 36.57], [-2.75, 4.98, 35.91], [-1.17, 0.39, 35.24], [-2.74, 4.98, 33.91], [-1.17, 0.39, 33.24], [-9.05, 1.31, 32.57], [-1.17, 0.39, 31.22], [-1.17, 4.05, 30.57], [-2.76, 4.96, 29.91], [-4.32, 0.4, 47.16], [-2.74, 1.32, 46.52], [-5.89, 4.99, 45.85], [-2.75, 1.31, 44.53], [-5.89, 4.98, 43.86], [-4.32, 0.4, 43.21], [-5.9, 4.98, 41.9], [-4.32, 0.39, 41.23], [-2.75, 1.31, 40.57], [-4.32, 0.39, 39.24], [-2.75, 1.31, 38.57], [-5.9, 4.98, 37.9], [-2.75, 1.31, 36.57], [-5.9, 4.98, 35.91], [-4.32, 0.39, 35.24], [-5.9, 4.97, 33.91], [-4.32, 0.39, 33.25], [-2.74, 1.31, 32.57], [-4.32, 0.38, 31.25], [-4.32, 4.05, 30.61], [-5.9, 4.95, 29.97]], "largest_force_eV_per_A": 0.031}, "run_times": ["structure search with the learned potential PET-MAD and D3 (190 atoms): 347 s on 16 vCPUs (AMD EPYC).", "r²SCAN+rVV10 potentials and edges of a bulk crystal in our DFT code, 2 runs (3 to 8 atoms): 3 to 4 s each on 16 vCPUs (AMD EPYC).", "HSE06 band edges of a bulk crystal in our DFT code, 2 runs (3 to 8 atoms): 4 to 5 s each on 16 vCPUs (AMD EPYC).", "r²SCAN+rVV10 relaxation of a slab in our DFT code, 3 runs (64 to 190 atoms): 78 to 1,152 s each on 16 vCPUs (Intel Xeon).", "r²SCAN+rVV10 single point of a slab in our DFT code, 3 runs (64 to 190 atoms): 31 to 306 s each on 16 vCPUs (Intel Xeon)."]}